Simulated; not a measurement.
{"material": "P6/mmm TaB₂(10-11) on Imma NiFe₂O₄(100) [spinel (110)]", "family": "metals on semiconductors and insulators", "design": {"substrate": "NiFe2O4", "film": "TaB2", "fit": 1}, "method": "One abrupt interface between two stoichiometric slabs in vacuum, at 0 K, with the film strained to the substrate. Indices are on the axes of each space group's standard setting. Each crystal was relaxed beforehand in r²SCAN+rVV10 in VASP. The learned potential PET-MAD ranked its faces and endings, and with D3 chose the arrangement, and but for magnetic metals and some other magnets set the film's thinning and inner displacements and each slab's far face, which DFT holds as they are. r²SCAN+rVV10 in our DFT code (PAW, 480 eV, dipole correction) relaxed up to 6 Å on each side of the interface, and the same atoms of each slab alone, for up to three pairs of endings. The values are those of the pair with the highest work of separation less the cost of its two cuts, which is the potential's less what the bare slabs gain in DFT. Band edges are those of the unstrained bulk crystals in HSE06, plus any spin–orbit shift from r²SCAN in VASP, lined up by the atoms' potentials in each slab's middle, and followed to the interface along any field there.", "check_against_measurements": {"summary": "The barriers were compared with published measurements on 249 pairs, whatever face was measured and with a pair's two barriers related by its measured gap, and were 0.45 eV off for electrons and 0.53 for holes (root mean square), with the largest misses on wide gaps. Their differences between two substrates under one metal beat predicting none, though for electrons only narrowly without the gaps of over 5 eV, but those between two metals on one substrate didn't: they were 0.44 eV off against 0.38, though 70% of those measured at 0.2 eV or more had the right sign. The works were compared with those of 62 pairs, mostly from liquid drops on ceramics or glass and then raised by 28% (the median by which the solid metals' calculated surface energies exceed their liquids' measured surface tensions), and were 0.76 J/m² too high on average, most of all on nitrides, SiC and diamond, and their differences were worse than predicting none (1.04 against 0.54 J/m²). The dipole is unchecked. Where two metals' barriers were calculated to differ by 0.65 eV or more, the measured difference was typically a third of that, so a ranking of metals is the calculation's, and may not hold in real contacts. The 25 electron barriers that were calculated at 0.6 eV or less, with 1.5 eV or more for holes, were 0.5 eV too low on average. About a fifth of the library was added after this comparison: most of its magnets, ordered alloys and semimetals, every crystal of over 24 atoms, and those with Pr, Nd or a noble gas. Eleven electron barriers with those metals, seven of them Cr's, were then 0.77 eV off, or 0.43 without Cr on BN, which was 2.2 eV too low. Three more were stopped unfinished.", "properties": {"electron barrier": {"bar": "missed, with an error in a change of substrate of 0.63 eV, against a bar of 0.40 and 1.31 for predicting no change", "least_change_taken_as_resolved": "0.65 eV"}, "hole barrier": {"bar": "missed, with an error in a change of substrate of 0.80 eV, against a bar of 0.40 and 1.71 for predicting no change", "least_change_taken_as_resolved": "0.8 eV"}}, "failed": {"a barrier's change between two metals on one substrate": "an error of 0.44 eV, against a bar of 0.40 and 0.38 for predicting no change", "work of separation": "an error in a change of 1.04 J/m², against a bar of 0.45 and 0.54 for predicting no change"}}, "known_limit": "Against measurements of liquid metals on crystals with a gap, this method's works of separation did worse than predicting no change. They are those of ideal, clean faces, and can be many times the measured ones, above all on diamond, SiC and nitrides.", "warnings": ["HSE06 can miss a magnet's gap by over 1 eV. It makes those of iron(III)'s and chromium(III)'s oxides too wide, and those of manganese(II)'s compounds too narrow.", "NiFe₂O₄ is an ordered cell, which stands for a crystal whose mixed atoms are usually disordered.", "Nothing tests how far the two crystals would react in time, or whether this interface could be grown. Other faces, endings or oxygen contents can give very different values."], "caution": "Some of these results are doubtful; see the notes after them.", "substrate": {"formula": "NiFe2O4", "space_group": "Imma", "lattice_lengths_A": [5.864, 5.865, 8.24], "face": "(100)", "cells_in_the_ending": 1, "outer_planes_before_relaxing": "FeO₂, Ni₂Fe₂O₄ at 1.5 Å, Fe₂O₄ at 3.0 Å (the cut goes through a plane of Fe₂O₄, and leaves it partly filled, with FeO₂)", "on_the_relaxed_bare_face": "each element's outermost atom lies at a depth of 0.0 Å for O, 0.2 Å for Fe and 1.5 Å for Ni", "hse06_gap_eV": 2.51, "r2scan_rvv10_gap_without_spin_orbit_coupling_eV": 0.65, "spin_orbit_coupling_included": false, "bare_ionisation_energy_eV": 6.82, "bare_electron_affinity_eV": 4.3}, "film": {"formula": "TaB2", "space_group": "P6/mmm", "lattice_lengths_A": [3.082, 3.082, 3.31], "face": "(10-11)", "cells_in_the_ending": 1, "outer_planes_before_relaxing": "B, Ta at 0.3 Å, B at 0.7 Å, B at 2.1 Å", "on_the_relaxed_bare_face": "each element's outermost atom lies at a depth of 0.0 Å for B and 0.4 Å for Ta", "note": "The lattice lengths are the unstrained crystal's, and the bare levels the strained film's.", "bare_work_function_eV": 4.45}, "fit": "4 cells of TaB₂(10-11) on 1 of NiFe₂O₄(100), with [1-210] along [010], in 48.3 Å² and 184 atoms; the film is strained by −3.1% and −4.9% in the plane and +1.7% along its normal", "values": {"electron_barrier_eV": 1.06, "hole_barrier_eV": 1.45, "work_of_separation_J_per_m2": 1.64, "shortest_distance_across_A": 1.99, "interface_dipole_eV": -0.91}, "standard_errors": {}, "definitions": {"electron_barrier_eV": "The substrate's conduction edge less the Fermi level.", "hole_barrier_eV": "The Fermi level less the substrate's valence edge.", "work_of_separation_J_per_m2": "The energy to part the interface into two relaxed slabs, with the film still strained.", "shortest_distance_across_A": "The shortest distance between an atom of the substrate and one of the film.", "interface_dipole_eV": "How far joining raises the film's levels against the substrate's, from where a common vacuum level puts them."}, "search": ["the learned potential PET-MAD, with D3's dispersion, relaxed 32 placings, and has a work of separation of 1.58 J/m² for this one", "NiFe₂O₄ ends, before relaxing and in one cell of its face, in FeO₂, Ni₂Fe₂O₄ at 1.5 Å, Fe₂O₄ at 3.0 Å (the cut goes through a plane of Fe₂O₄, and leaves it partly filled, with FeO₂)", "TaB₂ ends, before relaxing and in one cell of its face, in B, Ta at 0.3 Å, B at 0.7 Å, B at 2.1 Å", "NiFe₂O₄'s indices are on its ordered cell's axes, and its (100) is the (110) face of its parent spinel", "the potential has no spin, and was given Mg in place of Ni and Ga in place of Fe"], "other_endings": [], "bonding": "shortest distance across 1.99 Å (Ta–O, the film's atom first); contacts within 1.17 times their covalent radii and 0.7 Å of both atoms' shortest: Ta–O 6.2 per nm² at 1.99–2.33 Å, B–Fe 2.1 per nm² at 2.03 Å", "magnetism": ["bulk NiFe₂O₄ is ferrimagnetic, with 1.5 µB on Ni, 4.0 µB on Fe and 3.8 µB on Fe (opposed) and 2.0 µB for each formula unit, which came lowest from 7 collinear starts in VASP's r²SCAN before it was relaxed, by 57 meV for each magnetic atom; longer and non-collinear orders weren't tried, and the real crystal's may differ", "in our DFT code's spheres, which differ from VASP's, its magnetic atoms nearest the interface have 3.3 µB on Fe, against 3.4 µB on Fe at the bare face; inside the slab they have 3.5 to 3.8 µB on Fe and 1.6 µB on Ni", "with spins started as in the bulk, the joined cell has 30.9 µB, and its parts 32.0"], "moments_of_the_structures_atoms_bohr_magnetons": [0.06, 3.33, 0.25, 1.54, 1.54, -3.25, -3.5, 0.04, 0.06, 0.04, 0.06, 0.04, 0.11, 3.68, 3.72, -0.02, 0.1, 1.55, 1.55, -3.53, -3.49, 0.12, 0.06, 0.12, 0.06, 0.04, 0.04, 3.8, 3.8, 0.04, 0.02, 1.55, 1.55, -3.53, -3.53, 0.1, 0.11, 0.1, 0.11, 0.04, 0.04, 3.81, 3.81, 0.04, 0.04, 1.55, 1.55, -3.53, -3.53, 0.11, 0.1, 0.11, 0.1, 0.04, 0.04, 3.81, 3.81, 0.04, 0.04, 1.55, 1.55, -3.53, -3.53, 0.1, 0.1, 0.1, 0.1, 0.04, 0.04, 3.8, 3.81, 0.04, 0.04, 1.55, 1.55, -3.53, -3.53, 0.1, 0.11, 0.1, 0.11, 0.03, 0.04, 3.8, 3.79, 0.04, 0.05, 1.55, 1.55, -3.53, -3.51, 0.11, 0.07, 0.11, 0.07, 0.06, -0.01, 3.71, 3.69, 0.1, 0.04, 1.46, 1.46, -3.33, -3.45, -0.0, 0.05, -0.0, 0.05, 0.13, 3.33, 0.02, -0.0, 0.0, 0.0, 0.0, -0.0, 0.0, 0.0, 0.0, -0.0, 0.0, -0.0, -0.0, -0.0, -0.01, 0.0, 0.01, -0.01, 0.01, 0.0, 0.0, -0.0, 0.0, 0.0, 0.0, -0.0, 0.0, 0.0, -0.0, 0.0, 0.0, 0.0, 0.04, -0.0, 0.01, 0.0, -0.01, -0.0, 0.0, 0.0, 0.0, -0.0, 0.0, 0.0, 0.0, -0.0, 0.0, 0.0, -0.0, -0.0, -0.01, 0.0, 0.0, -0.01, 0.01, 0.0, 0.0, -0.0, 0.0, -0.0, -0.0, -0.0, 0.0, 0.0, 0.0, 0.0, 0.0, 0.0, 0.0, -0.0, 0.01, -0.07, 0.0], "structure": {"cell_A": [[5.865, 0.0, 0.0], [0.0, 8.24, 0.0], [0.0, 0.0, 50.4]], "symbols": "O Fe O Ni Ni Fe Fe O O O O O O Fe Fe O O Ni Ni Fe Fe O O O O O O Fe Fe O O Ni Ni Fe Fe O O O O O O Fe Fe O O Ni Ni Fe Fe O O O O O O Fe Fe O O Ni Ni Fe Fe O O O O O O Fe Fe O O Ni Ni Fe Fe O O O O O O Fe Fe O O Ni Ni Fe Fe O O O O O O Fe Fe O O Ni Ni Fe Fe O O O O O Fe O B Ta B B Ta B B Ta B B Ta B B Ta B B Ta B B Ta B B Ta B B Ta B B Ta B B Ta B B Ta B B Ta B B Ta B B Ta B B Ta B B Ta B B Ta B B Ta B B Ta B B Ta B B Ta B B Ta B B Ta B", "substrate_atoms": 112, "positions_from_the_learned_potential_A": [[1.46, 0.15, 7.09], [1.47, 1.89, 7.33], [1.47, 3.67, 7.19], [2.81, 4.22, 8.6], [0.12, 4.22, 8.6], [4.4, 1.18, 9.03], [1.46, 7.28, 8.58], [2.94, 6.17, 8.68], [2.91, 2.11, 8.68], [5.85, 6.17, 8.68], [0.02, 2.11, 8.68], [4.4, 4.18, 9.91], [1.46, 4.0, 10.08], [4.4, 6.18, 9.91], [1.46, 2.09, 10.19], [4.4, 8.12, 10.21], [1.47, 0.17, 10.15], [0.02, 8.2, 11.59], [2.91, 8.2, 11.59], [1.47, 5.12, 11.57], [4.4, 3.23, 11.53], [0.06, 2.06, 11.58], [5.75, 6.16, 11.57], [2.88, 2.06, 11.58], [3.04, 6.16, 11.57], [1.47, 0.07, 12.98], [4.4, 8.17, 12.98], [1.47, 2.06, 13.03], [4.4, 6.18, 13.03], [1.47, 4.05, 13.09], [4.4, 4.19, 13.09], [2.93, 4.12, 14.5], [5.87, 4.12, 14.5], [4.4, 1.01, 14.5], [1.47, 7.23, 14.5], [3.01, 6.16, 14.5], [2.85, 2.08, 14.5], [5.79, 6.16, 14.5], [0.08, 2.08, 14.5], [4.4, 4.19, 15.91], [1.47, 4.05, 15.91], [4.4, 6.18, 15.97], [1.47, 2.06, 15.97], [4.4, 8.17, 16.02], [1.47, 0.07, 16.02], [0.0, 0.0, 17.43], [2.93, 0.0, 17.43], [1.47, 5.13, 17.43], [4.4, 3.11, 17.43], [0.08, 2.04, 17.43], [5.79, 6.2, 17.43], [2.85, 2.04, 17.43], [3.01, 6.2, 17.43], [1.47, 0.07, 18.84], [4.4, 8.17, 18.84], [1.47, 2.06, 18.9], [4.4, 6.18, 18.9], [1.47, 4.05, 18.96], [4.4, 4.19, 18.96], [2.93, 4.12, 20.36], [0.0, 4.12, 20.36], [4.4, 1.01, 20.36], [1.47, 7.23, 20.36], [3.01, 6.16, 20.36], [2.85, 2.08, 20.36], [5.79, 6.16, 20.36], [0.08, 2.08, 20.36], [4.4, 4.19, 21.77], [1.47, 4.05, 21.77], [4.4, 6.18, 21.83], [1.47, 2.06, 21.83], [4.4, 8.17, 21.89], [1.47, 0.07, 21.89], [0.0, 0.0, 23.3], [2.93, 0.0, 23.3], [1.47, 5.13, 23.3], [4.4, 3.11, 23.3], [0.08, 2.04, 23.3], [5.79, 6.2, 23.3], [2.85, 2.04, 23.3], [3.01, 6.2, 23.3], [1.47, 0.07, 24.7], [4.4, 8.17, 24.7], [1.47, 2.06, 24.76], [4.4, 6.18, 24.76], [1.47, 4.05, 24.82], [4.4, 4.19, 24.82], [2.92, 4.11, 26.24], [0.01, 4.11, 26.23], [4.4, 1.02, 26.19], [1.47, 7.29, 26.24], [3.01, 6.17, 26.2], [2.82, 2.07, 26.24], [5.79, 6.17, 26.2], [0.11, 2.07, 26.24], [4.4, 4.25, 27.64], [1.47, 4.07, 27.77], [4.4, 6.18, 27.58], [1.47, 2.12, 27.83], [4.4, 8.11, 27.66], [1.47, 0.06, 27.81], [5.8, 0.06, 29.05], [3.0, 0.07, 29.05], [1.47, 5.07, 29.36], [4.4, 3.01, 29.04], [0.05, 2.0, 29.1], [5.82, 6.2, 29.12], [2.89, 2.01, 29.09], [2.98, 6.2, 29.12], [4.4, 8.01, 30.42], [4.4, 6.02, 30.34], [4.4, 4.06, 30.61], [2.92, 2.43, 43.31], [1.45, 4.15, 42.87], [1.45, 1.8, 42.9], [1.45, 0.74, 41.21], [2.92, 2.5, 40.87], [2.92, 0.17, 40.52], [1.45, 3.18, 39.12], [1.45, 0.85, 38.77], [2.92, 2.64, 38.41], [2.92, 1.55, 37.01], [1.45, 3.35, 36.64], [1.45, 1.02, 36.31], [2.91, 4.03, 34.86], [2.92, 1.7, 34.56], [1.45, 3.47, 34.16], [1.45, 2.39, 32.55], [2.95, 4.13, 32.42], [2.91, 1.78, 32.13], [4.38, 6.55, 43.31], [2.92, 0.03, 42.87], [2.92, 5.92, 42.9], [2.92, 4.86, 41.21], [4.38, 6.62, 40.87], [4.38, 4.29, 40.52], [2.92, 7.3, 39.12], [2.92, 4.97, 38.77], [4.38, 6.76, 38.41], [4.38, 5.67, 37.01], [2.92, 7.47, 36.66], [2.91, 5.14, 36.29], [4.38, 8.15, 34.9], [4.38, 5.81, 34.57], [2.92, 7.59, 34.22], [2.88, 6.51, 32.68], [4.39, 0.05, 32.4], [4.38, 5.96, 32.35], [5.85, 2.43, 43.31], [4.39, 4.15, 42.87], [4.38, 1.8, 42.9], [4.38, 0.74, 41.21], [5.85, 2.5, 40.87], [5.85, 0.17, 40.52], [4.38, 3.18, 39.12], [4.38, 0.85, 38.77], [5.85, 2.64, 38.41], [5.85, 1.55, 37.01], [4.38, 3.36, 36.63], [4.38, 1.02, 36.31], [5.85, 4.03, 34.86], [5.85, 1.7, 34.56], [4.38, 3.47, 34.17], [4.38, 2.33, 32.7], [5.82, 4.13, 32.42], [5.86, 1.78, 32.13], [1.45, 6.55, 43.31], [5.85, 0.03, 42.87], [5.85, 5.92, 42.9], [5.85, 4.86, 41.21], [1.45, 6.62, 40.87], [1.45, 4.29, 40.52], [5.85, 7.3, 39.12], [5.85, 4.97, 38.77], [1.45, 6.76, 38.41], [1.45, 5.67, 37.01], [5.85, 7.47, 36.66], [5.85, 5.14, 36.3], [1.45, 8.15, 34.93], [1.45, 5.81, 34.53], [5.85, 7.59, 34.22], [0.02, 6.51, 32.68], [1.45, 0.06, 32.6], [1.45, 5.96, 32.01]], "relaxed_positions_A": [[1.46, 0.15, 7.09], [1.47, 1.89, 7.33], [1.47, 3.67, 7.19], [2.81, 4.22, 8.6], [0.12, 4.22, 8.6], [4.4, 1.18, 9.03], [1.46, 7.28, 8.58], [2.94, 6.17, 8.68], [2.91, 2.11, 8.68], [5.85, 6.17, 8.68], [0.02, 2.11, 8.68], [4.4, 4.18, 9.91], [1.46, 4.0, 10.08], [4.4, 6.18, 9.91], [1.46, 2.09, 10.19], [4.4, 8.12, 10.21], [1.47, 0.17, 10.15], [0.02, 8.2, 11.59], [2.91, 8.2, 11.59], [1.47, 5.12, 11.57], [4.4, 3.23, 11.53], [0.06, 2.06, 11.58], [5.75, 6.16, 11.57], [2.88, 2.06, 11.58], [3.04, 6.16, 11.57], [1.47, 0.07, 12.98], [4.4, 8.17, 12.98], [1.47, 2.06, 13.03], [4.4, 6.18, 13.03], [1.47, 4.05, 13.09], [4.4, 4.19, 13.09], [2.93, 4.12, 14.5], [5.87, 4.12, 14.5], [4.4, 1.01, 14.5], [1.47, 7.23, 14.5], [3.01, 6.16, 14.5], [2.85, 2.08, 14.5], [5.79, 6.16, 14.5], [0.08, 2.08, 14.5], [4.4, 4.19, 15.91], [1.47, 4.05, 15.91], [4.4, 6.18, 15.97], [1.47, 2.06, 15.97], [4.4, 8.17, 16.02], [1.47, 0.07, 16.02], [0.0, 0.0, 17.43], [2.93, 0.0, 17.43], [1.47, 5.13, 17.43], [4.4, 3.11, 17.43], [0.08, 2.04, 17.43], [5.79, 6.2, 17.43], [2.85, 2.04, 17.43], [3.01, 6.2, 17.43], [1.47, 0.07, 18.84], [4.4, 8.17, 18.84], [1.47, 2.06, 18.9], [4.4, 6.18, 18.9], [1.47, 4.05, 18.96], [4.4, 4.19, 18.96], [2.93, 4.12, 20.36], [0.0, 4.12, 20.36], [4.4, 1.01, 20.36], [1.47, 7.23, 20.36], [3.01, 6.16, 20.36], [2.85, 2.08, 20.36], [5.79, 6.16, 20.36], [0.08, 2.08, 20.36], [4.4, 4.19, 21.77], [1.47, 4.05, 21.77], [4.4, 6.18, 21.83], [1.47, 2.06, 21.83], [4.4, 8.17, 21.89], [1.47, 0.07, 21.89], [0.0, 0.0, 23.3], [2.93, 0.0, 23.3], [1.47, 5.13, 23.3], [4.4, 3.11, 23.3], [0.08, 2.04, 23.3], [5.79, 6.2, 23.3], [2.85, 2.04, 23.3], [3.01, 6.2, 23.3], [1.47, 0.07, 24.7], [4.4, 8.17, 24.7], [1.47, 2.06, 24.76], [4.4, 6.18, 24.76], [1.47, 4.05, 24.82], [4.4, 4.19, 24.82], [2.93, 4.1, 26.22], [0.0, 4.1, 26.22], [4.4, 1.04, 26.21], [1.47, 7.24, 26.22], [2.99, 6.15, 26.21], [2.84, 2.08, 26.22], [5.8, 6.15, 26.21], [0.09, 2.08, 26.22], [4.4, 4.2, 27.64], [1.47, 4.04, 27.66], [4.4, 6.18, 27.62], [1.46, 2.06, 27.82], [4.4, 8.15, 27.72], [1.46, 0.05, 27.78], [5.87, 0.03, 29.12], [2.92, 0.03, 29.11], [1.46, 5.15, 29.11], [4.4, 2.99, 29.09], [0.05, 1.98, 29.1], [5.84, 6.21, 29.12], [2.88, 1.98, 29.09], [2.95, 6.21, 29.11], [4.39, 8.06, 30.44], [4.4, 6.04, 30.37], [4.39, 4.1, 30.67], [2.92, 2.45, 43.38], [1.46, 4.18, 42.94], [1.46, 1.83, 42.98], [1.46, 0.76, 41.28], [2.92, 2.53, 40.95], [2.92, 0.2, 40.59], [1.45, 3.2, 39.19], [1.45, 0.87, 38.84], [2.92, 2.67, 38.49], [2.92, 1.58, 37.08], [1.45, 3.37, 36.73], [1.45, 1.04, 36.35], [2.92, 4.04, 34.92], [2.92, 1.71, 34.62], [1.45, 3.48, 34.25], [1.45, 2.39, 31.87], [2.93, 4.12, 32.5], [2.92, 1.79, 32.17], [4.39, 6.57, 43.38], [2.92, 0.06, 42.94], [2.92, 5.95, 42.98], [2.92, 4.88, 41.28], [4.39, 6.65, 40.95], [4.39, 4.32, 40.59], [2.92, 7.32, 39.19], [2.92, 4.99, 38.84], [4.39, 6.79, 38.49], [4.39, 5.7, 37.08], [2.91, 7.49, 36.73], [2.92, 5.16, 36.35], [4.39, 8.14, 34.93], [4.39, 5.83, 34.67], [2.92, 7.61, 34.23], [2.89, 6.51, 32.67], [4.39, 0.03, 32.43], [4.39, 5.93, 32.41], [5.85, 2.45, 43.38], [4.39, 4.18, 42.94], [4.39, 1.83, 42.98], [4.39, 0.76, 41.28], [5.85, 2.53, 40.95], [5.85, 0.2, 40.59], [4.39, 3.2, 39.19], [4.39, 0.87, 38.84], [5.85, 2.67, 38.49], [5.85, 1.58, 37.08], [4.39, 3.39, 36.71], [4.39, 1.05, 36.33], [5.86, 4.04, 34.92], [5.85, 1.71, 34.62], [4.39, 3.48, 34.23], [4.39, 2.32, 32.74], [5.84, 4.12, 32.5], [5.85, 1.79, 32.17], [1.46, 6.57, 43.38], [5.86, 0.06, 42.94], [5.85, 5.95, 42.98], [5.85, 4.88, 41.28], [1.46, 6.65, 40.95], [1.45, 4.32, 40.59], [5.85, 7.32, 39.19], [5.85, 4.99, 38.84], [1.45, 6.79, 38.49], [1.45, 5.7, 37.08], [5.86, 7.49, 36.73], [5.86, 5.16, 36.35], [1.45, 8.18, 34.92], [1.45, 5.82, 34.57], [5.85, 7.61, 34.23], [0.02, 6.51, 32.68], [1.45, 0.09, 32.55], [1.45, 5.92, 32.09]], "largest_force_eV_per_A": 0.068}, "notes_on_the_results": {"warnings": ["NiFe₂O₄'s bare levels, and so the dipole, are those of its partly filled plane, and may be far from a real surface's. So may the line-up, where the crystals hardly bond."]}, "run_times": ["structure search with the learned potential PET-MAD and D3 (184 atoms): 511 s on 16 vCPUs (AMD EPYC).", "r²SCAN+rVV10 potentials and edges of a bulk crystal in our DFT code (14 atoms): 14 s on 16 vCPUs (AMD EPYC).", "HSE06 band edges of a bulk crystal in our DFT code (14 atoms): 34 s on 16 vCPUs (AMD EPYC).", "r²SCAN+rVV10 relaxation of a slab in our DFT code, 3 runs (72 to 184 atoms): 56 to 3,705 s each on 16 vCPUs (AMD EPYC).", "r²SCAN+rVV10 single point of a slab in our DFT code, 2 runs (112 to 184 atoms): 274 to 880 s each on 60 vCPUs (Intel Xeon).", "r²SCAN+rVV10 single point of a slab in our DFT code (72 atoms): 59 s on 16 vCPUs (AMD EPYC)."]}